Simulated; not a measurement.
{"series": "The slip by [1 0 0] on (0 0 1) in B20 crystals", "what_changes": "the crystal", "about": "These values are gathered from the members' own records, and the series may have further members that aren't given here. A pair of members is compared in the methods that have both. The methods disagree on it if two put it in opposite orders, each by more than any stated margin, and it's otherwise too close to tell if one is within that margin. Signs are counted likewise. A percentage is null where the mean size is within the margin. Agreement between methods doesn't show that they're right.", "quantities": [{"quantity": "the highest energy on the straight path, in mJ/m²", "methods_and_checks": ["r²SCAN relaxed a member in the DFT code, with plane waves and PAW, and any other functional is a single point on that structure, scaled to its own volume but for HSE06 and TASK. The energy of slip hasn't been checked against measurements."], "members": [{"member": "CoSi", "note": "For 11 of the structures r²SCAN's search found a state with moments on most atoms of an element, of up to 0.8 μB, and up to 1.0 meV an atom lower. The host isn't a magnet, so that was taken as the functional's error, and the state without spin is given. Other structures kept more local moments, so their energies may be too low against these. r²SCAN gave atoms moments of up to 0.68 μB, though the host isn't a magnet. It tends to overstate metals' magnetism.", "r2SCAN": 2314.0, "PBEsol": 2384.0, "RPBE": 2017.0, "LDA": 2454.0}, {"member": "RhSi", "r2SCAN": 1724.0, "PBEsol": 1861.0, "RPBE": 1533.0, "LDA": 1883.0}], "agreement": {"margin": 5.0, "all methods": {"on_each_member's_sign": {"agree": 2, "disagree": 0}, "on_each_pair's_order": {"agree": 1, "disagree": 0}}, "PBEsol against r2SCAN": {"on_each_member's_sign": {"agree": 2, "disagree": 0}, "on_each_pair's_order": {"agree": 1, "disagree": 0}, "mean_difference": 104.0, "mean_absolute_difference_as_percent_of_the_mean_size": 5.1, "mean_absolute_difference_in_changes_between_members_as_percent_of_their_mean_size": 11.4}, "RPBE against r2SCAN": {"on_each_member's_sign": {"agree": 2, "disagree": 0}, "on_each_pair's_order": {"agree": 1, "disagree": 0}, "mean_difference": -244.0, "mean_absolute_difference_as_percent_of_the_mean_size": 12.1, "mean_absolute_difference_in_changes_between_members_as_percent_of_their_mean_size": 18.0}, "LDA against r2SCAN": {"on_each_member's_sign": {"agree": 2, "disagree": 0}, "on_each_pair's_order": {"agree": 1, "disagree": 0}, "mean_difference": 150.0, "mean_absolute_difference_as_percent_of_the_mean_size": 7.4, "mean_absolute_difference_in_changes_between_members_as_percent_of_their_mean_size": 3.2}}}, {"quantity": "the highest energy on the path that relaxes sideways, in mJ/m²", "methods_and_checks": ["r²SCAN relaxed a member in the DFT code, with plane waves and PAW, and any other functional is a single point on that structure, scaled to its own volume but for HSE06 and TASK. The energy of slip hasn't been checked against measurements."], "members": [{"member": "CoSi", "note": "For 11 of the structures r²SCAN's search found a state with moments on most atoms of an element, of up to 0.8 μB, and up to 1.0 meV an atom lower. The host isn't a magnet, so that was taken as the functional's error, and the state without spin is given. Other structures kept more local moments, so their energies may be too low against these. r²SCAN gave atoms moments of up to 0.68 μB, though the host isn't a magnet. It tends to overstate metals' magnetism.", "r2SCAN": 1956.0, "PBEsol": 1959.0, "RPBE": 1691.0, "LDA": 2026.0}, {"member": "RhSi", "r2SCAN": 1474.0, "PBEsol": 1545.0, "RPBE": 1293.0, "LDA": 1569.0}], "agreement": {"margin": 5.0, "all methods": {"on_each_member's_sign": {"agree": 2, "disagree": 0}, "on_each_pair's_order": {"agree": 1, "disagree": 0}}, "PBEsol against r2SCAN": {"on_each_member's_sign": {"agree": 2, "disagree": 0}, "on_each_pair's_order": {"agree": 1, "disagree": 0}, "mean_difference": 37.0, "mean_absolute_difference_as_percent_of_the_mean_size": 2.2, "mean_absolute_difference_in_changes_between_members_as_percent_of_their_mean_size": 14.1}, "RPBE against r2SCAN": {"on_each_member's_sign": {"agree": 2, "disagree": 0}, "on_each_pair's_order": {"agree": 1, "disagree": 0}, "mean_difference": -223.0, "mean_absolute_difference_as_percent_of_the_mean_size": 13.0, "mean_absolute_difference_in_changes_between_members_as_percent_of_their_mean_size": 17.4}, "LDA against r2SCAN": {"on_each_member's_sign": {"agree": 2, "disagree": 0}, "on_each_pair's_order": {"agree": 1, "disagree": 0}, "mean_difference": 82.5, "mean_absolute_difference_as_percent_of_the_mean_size": 4.8, "mean_absolute_difference_in_changes_between_members_as_percent_of_their_mean_size": 5.2}}}]}